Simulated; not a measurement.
{"material": "P4mm BaTiO₃(100) on P4₂/mnm MgF₂(100)", "family": "junctions of semiconductors and insulators", "design": {"substrate": "MgF2", "film": "BaTiO3", "fit": 1}, "method": "One abrupt interface between two stoichiometric slabs in vacuum, at 0 K, with the film strained to the substrate. Indices are on the axes of each space group's standard setting. Each crystal was relaxed beforehand in r²SCAN+rVV10 in VASP. The learned potential PET-MAD ranked its faces and endings, and with D3 chose the arrangement, and but for magnetic metals and some other magnets set the film's thinning and inner displacements and each slab's far face, which DFT holds as they are. r²SCAN+rVV10 in our DFT code (PAW, 480 eV, dipole correction) relaxed up to 6 Å on each side of the interface, and the same atoms of each slab alone, for up to three pairs of endings. The values are those of the pair with the highest work of separation less the cost of its two cuts, which is the potential's less what the bare slabs gain in DFT. Band edges are those of the unstrained bulk crystals in HSE06, plus any spin–orbit shift from r²SCAN in VASP, lined up by the atoms' potentials in each slab's middle, and followed to the interface along any field there.", "check_against_measurements": {"summary": "The valence offsets were compared with published measurements on 103 pairs, whatever face was measured, and the conduction offsets on 40, many of them derived from measured gaps. They were 0.91 and 0.93 eV off (root mean square). Half of the valence offsets were within 0.38 eV, but 19 missed by over 1 eV, and the worst by 3.9 eV. Sorted afterwards, those with a face that is said to be made neutral by a partly filled plane, or with a warning of a field, did no better than predicting no change, and those with a gap of over 6 eV were about 1.2 eV off. The work and the dipole are unchecked. About a fifth of the library was added after this comparison: most of its magnets, ordered alloys and semimetals, every crystal of over 24 atoms, and those with Pr, Nd or a noble gas.", "properties": {"valence offset": {"bar": "missed, with a mean error in a change of 0.92 eV, against a bar of 0.35 and 1.76 for predicting no change", "least_change_taken_as_resolved": "0.95 eV"}, "conduction offset": {"bar": "missed, with a mean error in a change of 0.70 eV, against a bar of 0.35 and 1.42 for predicting no change", "least_change_taken_as_resolved": "0.95 eV"}}}, "warnings": ["Nothing tests how far the two crystals would react in time, or whether this interface could be grown. Other faces, endings or oxygen contents can give very different values."], "caution": "Some of these results are doubtful; see the notes after them.", "substrate": {"formula": "MgF2", "space_group": "P4_2/mnm", "lattice_lengths_A": [4.586, 4.586, 3.027], "face": "(100)", "cells_in_the_ending": 1, "outer_planes_before_relaxing": "F, Mg at 0.9 Å, F at 1.8 Å, F at 2.3 Å", "on_the_relaxed_bare_face": "each element's outermost atom lies at a depth of 0.0 Å for F and 1.0 Å for Mg", "hse06_gap_eV": 9.63, "r2scan_rvv10_gap_without_spin_orbit_coupling_eV": 8.14, "spin_orbit_coupling_included": false, "bare_ionisation_energy_eV": 11.62, "bare_electron_affinity_eV": 1.99}, "film": {"formula": "BaTiO3", "space_group": "P4mm", "lattice_lengths_A": [3.976, 3.976, 4.038], "face": "(100)", "cells_in_the_ending": 1, "outer_planes_before_relaxing": "TiO₂, BaO at 2.0 Å", "on_the_relaxed_bare_face": "each element's outermost atom lies at a depth of 0.0 Å for O, 0.1 Å for Ti and 1.9 Å for Ba", "note": "The lattice lengths are the unstrained crystal's, and the bare levels the strained film's.", "hse06_gap_eV": 3.28, "r2scan_rvv10_gap_without_spin_orbit_coupling_eV": 2.21, "spin_orbit_coupling_included": true, "bare_ionisation_energy_eV": 7.34, "bare_electron_affinity_eV": 4.06}, "fit": "5 cells of BaTiO₃(100) on 6 of MgF₂(100), with [02-1] along [001], in 83.3 Å² and 269 atoms; the film is strained by +2.5% and +1.2% in the plane and −1.0% along its normal", "values": {"valence_offset_eV": 3.35, "conduction_offset_eV": -3.0, "work_of_separation_J_per_m2": 0.74, "shortest_distance_across_A": 1.96, "interface_dipole_eV": -0.92, "alignment": "straddling (type I), with the lower conduction edge in BaTiO₃ and the higher valence edge in BaTiO₃"}, "standard_errors": {}, "definitions": {"valence_offset_eV": "The film's valence edge less the substrate's.", "conduction_offset_eV": "The film's conduction edge less the substrate's.", "work_of_separation_J_per_m2": "The energy to part the interface into two relaxed slabs, with the film still strained.", "shortest_distance_across_A": "The shortest distance between an atom of the substrate and one of the film.", "interface_dipole_eV": "How far joining raises the film's levels against the substrate's, from where a common vacuum level puts them."}, "search": ["the learned potential PET-MAD, with D3's dispersion, relaxed 32 placings of 2 pairs of endings, and has a work of separation of 0.78 J/m² for this one", "MgF₂ ends, before relaxing and in one cell of its face, in F, Mg at 0.9 Å, F at 1.8 Å, F at 2.3 Å", "BaTiO₃ ends, before relaxing and in one cell of its face, in TiO₂, BaO at 2.0 Å"], "other_endings": ["in the same DFT with BaTiO₃ ending in BaO, TiO₂ at 2.0 Å, which ranks 0.50 J/m² behind: valence offset +7.59 eV, conduction offset +1.24 eV, dipole −0.08 eV and work of separation 0.24 J/m², with a bare ionisation energy of 3.95 eV for BaTiO₃ and Ba–F nearest across (its joined cell's furthest atom, of F, moved 0.62 Å)"], "bonding": "shortest distance across 1.96 Å (O–Mg, the film's atom first); contacts within 1.17 times their covalent radii and 0.7 Å of both atoms' shortest: O–Mg 2.4 per nm² at 1.96–2.14 Å, Ti–F 4.8 per nm² at 2.07–2.26 Å", "structure": {"cell_A": [[9.08, 0.0, 0.0], [0.0, 9.173, 0.0], [0.0, 0.0, 51.2]], "symbols": "F Mg F F Mg F F Mg F F Mg F F Mg F F Mg F F Mg F F Mg F F Mg F F Mg F F Mg F F Mg F F Mg F F Mg F F Mg F F Mg F F Mg F F Mg F F Mg F F Mg F F Mg F F Mg F F Mg F F Mg F F Mg F F Mg F F Mg F F Mg F F Mg F F Mg F F Mg F F Mg F F Mg F F Mg F F Mg F F Mg F F Mg F F Mg F F Mg F F Mg F F Mg F F Mg F F Mg F F Mg F F Mg F F Mg F F Mg F F Mg F Ba O Ti O O Ba O Ti O O Ba O Ti O O Ba O Ti O O Ba O Ti O O Ba O Ti O O Ba O Ti O O Ba O Ti O O Ba O Ti O O Ba O Ti O O Ba O Ti O O Ba O Ti O O Ba O Ti O O Ba O Ti O O Ba O Ti O O Ba O Ti O O Ba O Ti O O Ba O Ti O O Ba O Ti O O Ba O Ti O O Ba O Ti O O Ba O Ti O O Ba O Ti O O Ba O Ti O O Ba O Ti O O", "substrate_atoms": 144, "positions_from_the_learned_potential_A": [[9.08, 1.64, 6.72], [1.51, 2.24, 7.7], [9.08, 3.31, 8.55], [1.51, 0.95, 9.16], [9.08, 0.0, 10.04], [1.51, 3.66, 10.93], [0.0, 1.37, 11.45], [1.51, 2.29, 12.35], [0.0, 3.2, 13.25], [1.51, 0.9, 13.74], [0.0, 0.0, 14.64], [1.51, 3.68, 15.55], [0.0, 1.39, 16.03], [1.51, 2.29, 16.94], [0.0, 3.2, 17.84], [1.51, 0.9, 18.32], [0.0, 0.0, 19.23], [1.52, 3.67, 20.17], [9.07, 1.36, 20.67], [1.52, 2.27, 21.56], [0.01, 3.19, 22.5], [1.52, 0.94, 22.96], [9.02, 9.13, 23.95], [1.63, 4.76, 24.99], [9.08, 6.22, 6.72], [1.51, 6.82, 7.7], [9.08, 7.89, 8.55], [1.51, 5.54, 9.16], [9.08, 4.59, 10.04], [1.51, 8.25, 10.93], [0.0, 5.96, 11.45], [1.51, 6.88, 12.35], [0.0, 7.78, 13.25], [1.51, 5.49, 13.74], [0.0, 4.59, 14.64], [1.51, 8.27, 15.55], [0.0, 5.97, 16.03], [1.51, 6.88, 16.94], [0.0, 7.78, 17.84], [1.51, 5.49, 18.32], [0.0, 4.59, 19.23], [1.51, 8.28, 20.12], [0.02, 6.0, 20.59], [1.52, 6.96, 21.53], [9.04, 7.84, 22.4], [1.59, 5.45, 22.77], [0.08, 4.67, 23.77], [1.4, 8.15, 24.65], [3.03, 1.64, 6.72], [4.54, 2.24, 7.7], [3.03, 3.31, 8.55], [4.54, 0.95, 9.16], [3.03, 0.0, 10.04], [4.54, 3.66, 10.93], [3.03, 1.37, 11.45], [4.54, 2.29, 12.35], [3.03, 3.2, 13.25], [4.54, 0.9, 13.74], [3.03, 0.0, 14.64], [4.54, 3.68, 15.55], [3.03, 1.39, 16.03], [4.54, 2.29, 16.94], [3.03, 3.2, 17.84], [4.54, 0.9, 18.32], [3.03, 0.0, 19.23], [4.53, 3.67, 20.18], [3.04, 1.37, 20.67], [4.54, 2.24, 21.6], [3.04, 3.18, 22.56], [4.52, 0.96, 23.16], [2.89, 0.02, 24.03], [4.76, 3.83, 24.83], [3.03, 6.22, 6.72], [4.54, 6.82, 7.7], [3.03, 7.89, 8.55], [4.54, 5.54, 9.16], [3.03, 4.59, 10.04], [4.54, 8.25, 10.93], [3.03, 5.96, 11.45], [4.54, 6.88, 12.35], [3.03, 7.78, 13.25], [4.54, 5.49, 13.74], [3.03, 4.59, 14.64], [4.54, 8.27, 15.55], [3.03, 5.97, 16.03], [4.54, 6.88, 16.94], [3.03, 7.78, 17.84], [4.54, 5.49, 18.32], [3.03, 4.59, 19.23], [4.54, 8.26, 20.11], [3.04, 5.98, 20.62], [4.51, 6.9, 21.5], [3.04, 7.84, 22.41], [4.63, 5.58, 23.03], [3.14, 4.64, 23.81], [4.37, 8.05, 24.69], [6.05, 1.64, 6.72], [7.57, 2.24, 7.7], [6.05, 3.31, 8.55], [7.57, 0.95, 9.16], [6.05, 0.0, 10.04], [7.57, 3.66, 10.93], [6.05, 1.37, 11.45], [7.57, 2.29, 12.35], [6.05, 3.2, 13.25], [7.57, 0.9, 13.74], [6.05, 0.0, 14.64], [7.57, 3.68, 15.55], [6.05, 1.39, 16.03], [7.57, 2.29, 16.94], [6.05, 3.2, 17.84], [7.57, 0.9, 18.32], [6.05, 0.0, 19.23], [7.57, 3.66, 20.18], [6.04, 1.34, 20.68], [7.57, 2.23, 21.6], [6.07, 3.2, 22.46], [7.41, 0.82, 23.04], [5.93, 8.93, 23.87], [7.69, 4.12, 24.81], [6.05, 6.22, 6.72], [7.57, 6.82, 7.7], [6.05, 7.89, 8.55], [7.57, 5.54, 9.16], [6.05, 4.59, 10.04], [7.57, 8.25, 10.93], [6.05, 5.96, 11.45], [7.57, 6.88, 12.35], [6.05, 7.78, 13.25], [7.57, 5.49, 13.74], [6.05, 4.59, 14.64], [7.57, 8.27, 15.55], [6.05, 5.97, 16.03], [7.57, 6.88, 16.94], [6.05, 7.78, 17.84], [7.57, 5.49, 18.32], [6.05, 4.59, 19.23], [7.56, 8.27, 20.1], [6.04, 5.95, 20.63], [7.58, 6.91, 21.46], [6.04, 7.77, 22.36], [7.64, 5.59, 22.88], [6.21, 4.6, 23.75], [7.36, 7.96, 24.81], [0.85, 8.12, 44.42], [8.88, 1.64, 44.48], [9.07, 1.71, 42.61], [0.74, 3.44, 42.59], [1.63, 0.77, 42.59], [0.83, 8.11, 40.58], [8.89, 1.65, 40.59], [0.01, 1.71, 38.64], [0.72, 3.43, 38.64], [1.6, 0.77, 38.64], [0.83, 8.11, 36.67], [8.89, 1.65, 36.67], [0.01, 1.71, 34.7], [0.72, 3.43, 34.7], [1.6, 0.77, 34.7], [0.83, 8.11, 32.73], [8.89, 1.65, 32.73], [0.03, 1.73, 30.71], [0.74, 3.45, 30.77], [1.64, 0.76, 30.74], [0.88, 8.11, 28.76], [8.91, 1.68, 28.84], [8.56, 2.02, 26.7], [0.61, 3.52, 27.03], [9.01, 1.5, 25.16], [2.67, 2.62, 44.42], [1.62, 5.31, 44.48], [1.8, 5.38, 42.61], [2.56, 7.11, 42.59], [3.45, 4.44, 42.59], [2.65, 2.6, 40.58], [1.63, 5.32, 40.59], [1.83, 5.38, 38.64], [2.54, 7.1, 38.64], [3.42, 4.44, 38.64], [2.65, 2.6, 36.67], [1.63, 5.32, 36.67], [1.83, 5.38, 34.7], [2.54, 7.1, 34.7], [3.42, 4.44, 34.7], [2.65, 2.6, 32.73], [1.63, 5.32, 32.73], [1.82, 5.36, 30.81], [2.55, 7.08, 30.77], [3.41, 4.42, 30.77], [2.57, 2.47, 28.62], [1.6, 5.33, 28.84], [1.7, 5.27, 27.0], [2.62, 6.96, 26.89], [3.38, 4.36, 26.98], [4.48, 6.28, 44.42], [3.43, 8.98, 44.48], [3.62, 9.05, 42.61], [4.38, 1.61, 42.59], [5.26, 8.11, 42.59], [4.46, 6.27, 40.58], [3.44, 8.98, 40.59], [3.64, 9.05, 38.64], [4.35, 1.6, 38.64], [5.23, 8.11, 38.64], [4.46, 6.27, 36.67], [3.45, 8.99, 36.67], [3.64, 9.05, 34.7], [4.35, 1.6, 34.7], [5.23, 8.11, 34.7], [4.46, 6.27, 32.73], [3.45, 8.99, 32.73], [3.62, 9.06, 30.78], [4.33, 1.58, 30.74], [5.23, 8.12, 30.77], [4.48, 6.25, 28.88], [3.48, 8.96, 28.69], [3.74, 8.49, 26.8], [3.2, 0.79, 26.03], [5.53, 8.13, 26.97], [6.3, 0.78, 44.42], [5.25, 3.48, 44.48], [5.44, 3.55, 42.61], [6.19, 5.28, 42.59], [7.08, 2.6, 42.59], [6.28, 0.77, 40.58], [5.26, 3.48, 40.59], [5.46, 3.55, 38.64], [6.17, 5.27, 38.64], [7.05, 2.61, 38.64], [6.28, 0.77, 36.67], [5.26, 3.48, 36.67], [5.46, 3.55, 34.7], [6.17, 5.27, 34.7], [7.05, 2.61, 34.7], [6.28, 0.77, 32.73], [5.26, 3.48, 32.73], [5.43, 3.55, 30.78], [6.15, 5.24, 30.78], [7.02, 2.62, 30.76], [6.25, 0.79, 28.82], [5.2, 3.49, 28.77], [5.31, 3.84, 26.88], [6.11, 5.36, 26.85], [6.75, 2.56, 26.81], [8.11, 4.45, 44.42], [7.06, 7.15, 44.48], [7.25, 7.22, 42.61], [8.01, 8.95, 42.59], [8.89, 6.27, 42.59], [8.1, 4.44, 40.58], [7.07, 7.15, 40.59], [7.28, 7.22, 38.64], [7.99, 8.94, 38.64], [8.87, 6.28, 38.64], [8.09, 4.44, 36.67], [7.08, 7.15, 36.67], [7.28, 7.22, 34.7], [7.99, 8.94, 34.7], [8.87, 6.28, 34.7], [8.09, 4.44, 32.73], [7.08, 7.15, 32.73], [7.31, 7.26, 30.77], [8.0, 8.95, 30.78], [8.89, 6.29, 30.8], [8.03, 4.52, 28.8], [7.16, 7.15, 28.85], [7.4, 7.44, 26.9], [8.12, 9.05, 27.1], [8.92, 6.33, 26.87]], "relaxed_positions_A": [[9.08, 1.64, 6.72], [1.51, 2.24, 7.7], [9.08, 3.31, 8.55], [1.51, 0.95, 9.16], [9.08, 0.0, 10.04], [1.51, 3.66, 10.93], [0.0, 1.37, 11.45], [1.51, 2.29, 12.35], [0.0, 3.2, 13.25], [1.51, 0.9, 13.74], [0.0, 0.0, 14.64], [1.51, 3.68, 15.55], [0.0, 1.39, 16.03], [1.51, 2.29, 16.94], [0.0, 3.2, 17.84], [1.51, 0.9, 18.32], [0.0, 0.0, 19.23], [1.52, 3.66, 20.16], [9.07, 1.36, 20.67], [1.52, 2.27, 21.57], [0.01, 3.19, 22.5], [1.51, 0.94, 22.98], [9.02, 9.12, 23.96], [1.62, 4.74, 24.99], [9.08, 6.22, 6.72], [1.51, 6.82, 7.7], [9.08, 7.89, 8.55], [1.51, 5.54, 9.16], [9.08, 4.59, 10.04], [1.51, 8.25, 10.93], [0.0, 5.96, 11.45], [1.51, 6.88, 12.35], [0.0, 7.78, 13.25], [1.51, 5.49, 13.74], [0.0, 4.59, 14.64], [1.51, 8.27, 15.55], [0.0, 5.97, 16.03], [1.51, 6.88, 16.94], [0.0, 7.78, 17.84], [1.51, 5.49, 18.32], [0.0, 4.59, 19.23], [1.51, 8.28, 20.11], [0.02, 6.0, 20.59], [1.51, 6.96, 21.54], [9.03, 7.85, 22.39], [1.6, 5.46, 22.77], [0.08, 4.67, 23.77], [1.41, 8.1, 24.59], [3.03, 1.64, 6.72], [4.54, 2.24, 7.7], [3.03, 3.31, 8.55], [4.54, 0.95, 9.16], [3.03, 0.0, 10.04], [4.54, 3.66, 10.93], [3.03, 1.37, 11.45], [4.54, 2.29, 12.35], [3.03, 3.2, 13.25], [4.54, 0.9, 13.74], [3.03, 0.0, 14.64], [4.54, 3.68, 15.55], [3.03, 1.39, 16.03], [4.54, 2.29, 16.94], [3.03, 3.2, 17.84], [4.54, 0.9, 18.32], [3.03, 0.0, 19.23], [4.54, 3.66, 20.18], [3.05, 1.38, 20.67], [4.55, 2.24, 21.61], [3.05, 3.18, 22.56], [4.53, 0.95, 23.16], [2.89, 0.0, 24.02], [4.77, 3.83, 24.83], [3.03, 6.22, 6.72], [4.54, 6.82, 7.7], [3.03, 7.89, 8.55], [4.54, 5.54, 9.16], [3.03, 4.59, 10.04], [4.54, 8.25, 10.93], [3.03, 5.96, 11.45], [4.54, 6.88, 12.35], [3.03, 7.78, 13.25], [4.54, 5.49, 13.74], [3.03, 4.59, 14.64], [4.54, 8.27, 15.55], [3.03, 5.97, 16.03], [4.54, 6.88, 16.94], [3.03, 7.78, 17.84], [4.54, 5.49, 18.32], [3.03, 4.59, 19.23], [4.54, 8.26, 20.11], [3.04, 5.99, 20.61], [4.52, 6.9, 21.51], [3.04, 7.86, 22.39], [4.63, 5.58, 23.02], [3.15, 4.63, 23.83], [4.38, 8.02, 24.68], [6.05, 1.64, 6.72], [7.57, 2.24, 7.7], [6.05, 3.31, 8.55], [7.57, 0.95, 9.16], [6.05, 0.0, 10.04], [7.57, 3.66, 10.93], [6.05, 1.37, 11.45], [7.57, 2.29, 12.35], [6.05, 3.2, 13.25], [7.57, 0.9, 13.74], [6.05, 0.0, 14.64], [7.57, 3.68, 15.55], [6.05, 1.39, 16.03], [7.57, 2.29, 16.94], [6.05, 3.2, 17.84], [7.57, 0.9, 18.32], [6.05, 0.0, 19.23], [7.57, 3.66, 20.17], [6.05, 1.34, 20.69], [7.57, 2.22, 21.61], [6.08, 3.2, 22.46], [7.41, 0.83, 23.07], [5.93, 8.93, 23.89], [7.7, 4.11, 24.8], [6.05, 6.22, 6.72], [7.57, 6.82, 7.7], [6.05, 7.89, 8.55], [7.57, 5.54, 9.16], [6.05, 4.59, 10.04], [7.57, 8.25, 10.93], [6.05, 5.96, 11.45], [7.57, 6.88, 12.35], [6.05, 7.78, 13.25], [7.57, 5.49, 13.74], [6.05, 4.59, 14.64], [7.57, 8.27, 15.55], [6.05, 5.97, 16.03], [7.57, 6.88, 16.94], [6.05, 7.78, 17.84], [7.57, 5.49, 18.32], [6.05, 4.59, 19.23], [7.56, 8.27, 20.09], [6.04, 5.96, 20.63], [7.57, 6.92, 21.46], [6.04, 7.78, 22.36], [7.64, 5.6, 22.88], [6.21, 4.61, 23.76], [7.37, 7.95, 24.81], [0.84, 8.12, 44.41], [8.87, 1.64, 44.48], [9.06, 1.71, 42.6], [0.74, 3.44, 42.59], [1.62, 0.77, 42.59], [0.83, 8.11, 40.57], [8.88, 1.64, 40.58], [0.0, 1.71, 38.63], [0.71, 3.43, 38.63], [1.6, 0.77, 38.63], [0.82, 8.11, 36.67], [8.89, 1.65, 36.67], [0.0, 1.71, 34.7], [0.71, 3.43, 34.7], [1.6, 0.77, 34.7], [0.82, 8.11, 32.73], [8.89, 1.65, 32.73], [0.02, 1.73, 30.71], [0.74, 3.45, 30.77], [1.63, 0.76, 30.74], [0.87, 8.11, 28.77], [8.91, 1.68, 28.83], [8.56, 2.02, 26.72], [0.6, 3.53, 27.03], [9.05, 1.48, 25.19], [2.66, 2.61, 44.41], [1.61, 5.31, 44.48], [1.8, 5.38, 42.6], [2.55, 7.11, 42.59], [3.44, 4.44, 42.59], [2.64, 2.6, 40.57], [1.62, 5.31, 40.58], [1.82, 5.38, 38.63], [2.53, 7.1, 38.63], [3.41, 4.44, 38.63], [2.64, 2.6, 36.67], [1.62, 5.32, 36.67], [1.82, 5.38, 34.7], [2.53, 7.1, 34.7], [3.41, 4.44, 34.7], [2.64, 2.6, 32.73], [1.62, 5.32, 32.73], [1.81, 5.36, 30.8], [2.55, 7.09, 30.77], [3.41, 4.42, 30.76], [2.56, 2.46, 28.63], [1.6, 5.33, 28.84], [1.66, 5.26, 26.99], [2.62, 6.96, 26.89], [3.38, 4.35, 26.97], [4.47, 6.28, 44.41], [3.43, 8.98, 44.48], [3.61, 9.05, 42.6], [4.37, 1.61, 42.59], [5.25, 8.11, 42.59], [4.46, 6.27, 40.57], [3.43, 8.98, 40.58], [3.64, 9.05, 38.63], [4.35, 1.6, 38.63], [5.23, 8.11, 38.63], [4.46, 6.27, 36.67], [3.44, 8.99, 36.67], [3.64, 9.05, 34.7], [4.35, 1.6, 34.7], [5.23, 8.11, 34.7], [4.46, 6.27, 32.73], [3.44, 8.99, 32.73], [3.62, 9.06, 30.78], [4.33, 1.58, 30.74], [5.22, 8.12, 30.76], [4.47, 6.24, 28.87], [3.49, 8.97, 28.68], [3.73, 8.48, 26.8], [3.2, 0.76, 26.0], [5.54, 8.13, 26.96], [6.29, 0.78, 44.41], [5.24, 3.47, 44.48], [5.43, 3.55, 42.6], [6.18, 5.28, 42.59], [7.07, 2.6, 42.59], [6.27, 0.77, 40.57], [5.25, 3.48, 40.58], [5.45, 3.54, 38.63], [6.16, 5.27, 38.63], [7.04, 2.61, 38.63], [6.27, 0.77, 36.67], [5.26, 3.48, 36.67], [5.45, 3.54, 34.7], [6.16, 5.27, 34.7], [7.04, 2.61, 34.7], [6.27, 0.77, 32.73], [5.26, 3.48, 32.73], [5.42, 3.54, 30.78], [6.14, 5.24, 30.77], [7.02, 2.61, 30.76], [6.24, 0.78, 28.82], [5.19, 3.48, 28.76], [5.29, 3.83, 26.88], [6.1, 5.34, 26.85], [6.74, 2.54, 26.79], [8.11, 4.45, 44.41], [7.06, 7.14, 44.48], [7.25, 7.22, 42.6], [8.0, 8.95, 42.59], [8.89, 6.27, 42.59], [8.09, 4.44, 40.57], [7.07, 7.15, 40.58], [7.27, 7.21, 38.63], [7.98, 8.94, 38.63], [8.86, 6.28, 38.63], [8.09, 4.44, 36.67], [7.07, 7.15, 36.67], [7.27, 7.21, 34.7], [7.98, 8.94, 34.7], [8.86, 6.28, 34.7], [8.09, 4.44, 32.73], [7.07, 7.15, 32.73], [7.3, 7.25, 30.77], [7.99, 8.95, 30.77], [8.88, 6.28, 30.79], [8.02, 4.52, 28.81], [7.15, 7.14, 28.84], [7.4, 7.43, 26.9], [8.11, 9.04, 27.1], [8.93, 6.32, 26.87]], "largest_force_eV_per_A": 0.01}, "notes_on_the_results": {"warnings": ["In the slab of BaTiO₃, the elements' potentials have shifted from the bulk's by amounts that differ by 0.36 eV, and their mean places its edges.", "The joined cell has rearranged, moving an atom of O in BaTiO₃ by 2.4 Å, and another search could end elsewhere."]}, "run_times": ["structure search with the learned potential PET-MAD and D3 (269 atoms): 740 s on 16 vCPUs (AMD EPYC).", "r²SCAN+rVV10 potentials and edges of a bulk crystal in our DFT code, 2 runs (5 to 6 atoms): 3 to 7 s each on 16 vCPUs (AMD EPYC, Intel Xeon).", "HSE06 band edges of a bulk crystal in our DFT code, 2 runs (5 to 6 atoms): 5 to 14 s each on 16 vCPUs (Intel Xeon).", "r²SCAN+rVV10 relaxation of a slab in our DFT code, 5 runs (125 to 269 atoms): 74 to 937 s each on 16 vCPUs (AMD EPYC, Intel Xeon).", "r²SCAN+rVV10 single point of a slab in our DFT code, 5 runs (125 to 269 atoms): 69 to 667 s each on 16 vCPUs (AMD EPYC, Intel Xeon)."]}